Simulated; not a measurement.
{"title": "Ordered monolayers of R–PO(OH)₂ (R = phenyl) on bare Cu(100)", "method": "Plane-wave PAW DFT in VASP 6.6.1, at 0 K with no vibrations. rev-vdW-DF2 relaxed the structures, and r²SCAN+rVV10, optB88-vdW and BEEF-vdW are single points on those. The three vdW-DFs use VASP's recommended PAW datasets at 500 eV, and r²SCAN+rVV10 harder ones at 600 eV. The single points have real-space projectors, a dipole correction and on a metal a finer mesh of k-points than the relaxations. Smearing is Gaussian, of 0.15 eV on a metal and otherwise 0.03, and energies are extrapolated to none. At each density, rigid molecules with extended chains were packed from random starts, the learned potential PET-MAD-S with D3 relaxed and varied the best of those, and DFT relaxed the lowest few. The free molecule is the lowest of up to four conformers, with its chain extended. A second search on the potential began from the lowest arrangements of the heads and their protons that it had found with ethyl tails.", "known_errors": "This kind of calculation missed our marks against measured monolayers, each of which was compared at its measured density, or else at the one with the lowest energy per molecule. For 33 layers the change of work function was off by 0.5 to 0.6 eV (69 to 87%, by the functional), mostly too negative, which is about as poor as guessing one value. Only 8 of those were measured from a clean face, and there rev-vdW-DF2 was off by 0.4 eV (56%). The tilts of 22 were off by 23° (109%), mostly too large. The thicknesses of 13 were off by 18%, and the densities of 18 by 19%, both mostly too small. The energies are unchecked. A second, harder search of 55 random layers found a packing over 0.1 eV lower for 3 of them, by up to 0.3 eV (16%). It moved their changes of work function, which depend strongly on the packing, by about 0.14 eV (12%) on average, and by up to 1.6 eV. Finer k-points moved 16 layers' energies by at most 0.02 eV (0.3% on average). The layer is a perfect crystal with at most three molecules in its cell, on a flat face. So small a cell can space the heads unevenly, which overstates a layer's crowding. A real layer has disordered chains, domains and pinholes, and may rebuild the face, as thiolates do on Cu, Ag and Au by binding adatoms. The search started from the stated form of the head, with acidic protons free to move, so another form may be lower. No barrier to forming the layer, or to its falling apart, was calculated. The energies leave out the entropy that a gas loses on binding, and any solvent, so they don't by themselves say which density forms. ", "face": {"name": "bare Cu(100)", "made": "The slab was cut from the bulk crystal, with 4 atomic layers. The lowest 2 are held at the bulk's places. It keeps the lattice constants of r²SCAN+rVV10, and was relaxed again in each layer's own cell."}, "molecule": {"formula": "C₆H₇O₃P", "smiles": "OP(=O)(O)c1ccccc1", "R": "phenyl"}, "equation": "R–PO(OH)₂ → RPO₃H* + ½ H₂", "notation": "* marks what is on the face, and a negative energy is downhill from the clean face and the gas. A tilt is from the face's normal, and the thickness runs from the clean face's highest atom to each molecule's highest, both other than H, and is averaged over the cell's molecules. The change of work function is that of the vacuum level over the face, against that under the slab.", "layers": [{"molecules_per_nm²": 5.26, "area_per_molecule_Å²": 19.0, "molecules_in_the_cell": 2, "k_points": "8×6", "energy_of_the_equation_per_molecule_eV": {"rev-vdW-DF2": -1.69, "r²SCAN+rVV10": -2.11, "optB88-vdW": -1.96, "BEEF-vdW": -0.88}, "energy_per_area_in_rev-vdW-DF2_eV_per_nm²": -8.9, "change_of_work_function_eV": {"rev-vdW-DF2": -1.66, "r²SCAN+rVV10": -1.7, "optB88-vdW": -1.63, "BEEF-vdW": -1.5}, "work_function_of_the_clean_slab_eV": {"rev-vdW-DF2": 4.81, "r²SCAN+rVV10": 4.66, "optB88-vdW": 4.83, "BEEF-vdW": 4.74}, "tilt_of_each_tail_degrees": [7, 7], "thickness_Å": 7.2, "each_molecule's_bonds_to_the_face_Å": ["O–Cu 2.16, O–Cu 2.28", "O–Cu 2.00, O–Cu 2.02, O–Cu 2.08, O–Cu 2.14"], "packings_relaxed_with_the_potential": 234, "DFT's_other_packings_above_it_eV_per_molecule": [0.0, 0.02, 0.06], "doubts": ["Some of these results are doubtful; see the notes after them."], "notes_on_the_results": {"doubts": ["A proton has passed between the cell's heads, which hold 0 and 2 acidic H, so the equation gives only their average form."]}}, {"molecules_per_nm²": 4.51, "area_per_molecule_Å²": 22.2, "molecules_in_the_cell": 2, "k_points": "5×7", "energy_of_the_equation_per_molecule_eV": {"rev-vdW-DF2": -1.97, "r²SCAN+rVV10": -2.34, "optB88-vdW": -2.24, "BEEF-vdW": -1.41}, "energy_per_area_in_rev-vdW-DF2_eV_per_nm²": -8.9, "change_of_work_function_eV": {"rev-vdW-DF2": -1.77, "r²SCAN+rVV10": -1.81, "optB88-vdW": -1.72, "BEEF-vdW": -1.59}, "work_function_of_the_clean_slab_eV": {"rev-vdW-DF2": 4.81, "r²SCAN+rVV10": 4.65, "optB88-vdW": 4.83, "BEEF-vdW": 4.73}, "tilt_of_each_tail_degrees": [1, 6], "thickness_Å": 7.2, "each_molecule's_bonds_to_the_face_Å": ["O–Cu 2.04, O–Cu 2.08, O–Cu 2.29", "O–Cu 1.99, O–Cu 2.21, O–Cu 2.21"], "packings_relaxed_with_the_potential": 240, "DFT's_other_packings_above_it_eV_per_molecule": [0.0, 0.03, 0.04]}, {"molecules_per_nm²": 3.94, "area_per_molecule_Å²": 25.4, "molecules_in_the_cell": 2, "k_points": "6×6", "energy_of_the_equation_per_molecule_eV": {"rev-vdW-DF2": -2.04, "r²SCAN+rVV10": -2.39, "optB88-vdW": -2.29, "BEEF-vdW": -1.54}, "energy_per_area_in_rev-vdW-DF2_eV_per_nm²": -8.0, "change_of_work_function_eV": {"rev-vdW-DF2": -1.77, "r²SCAN+rVV10": -1.83, "optB88-vdW": -1.74, "BEEF-vdW": -1.6}, "work_function_of_the_clean_slab_eV": {"rev-vdW-DF2": 4.82, "r²SCAN+rVV10": 4.67, "optB88-vdW": 4.84, "BEEF-vdW": 4.75}, "tilt_of_each_tail_degrees": [16, 16], "thickness_Å": 7.0, "each_molecule's_bonds_to_the_face_Å": ["O–Cu 2.14, O–Cu 2.14, O–Cu 2.17", "O–Cu 2.14, O–Cu 2.14, O–Cu 2.17"], "packings_relaxed_with_the_potential": 234}], "between_the_densities": {"molecules_per_nm²_with_the_lowest_energy_per_molecule": {"rev-vdW-DF2": 3.94, "r²SCAN+rVV10": 3.94, "optB88-vdW": 3.94, "BEEF-vdW": 3.94}, "one_density_is_within_0.05_eV_of_the_lowest_in_every_method": true, "energy_of_each_added_molecule_eV": {"from 3.94 to 4.51 per nm²": {"rev-vdW-DF2": -1.5, "r²SCAN+rVV10": -2.0, "optB88-vdW": -1.9, "BEEF-vdW": -0.5}, "from 4.51 to 5.26 per nm²": {"rev-vdW-DF2": 0.0, "r²SCAN+rVV10": -0.7, "optB88-vdW": -0.3, "BEEF-vdW": 2.3}}, "note": "An added molecule's energy is a small difference between two layers, which magnifies their errors several times."}, "structure_of_one_layer": {"molecules_per_nm²": 4.51, "cell_Å": [[-7.552, 2.518, 0.0], [-2.518, -5.035, 0.0], [0.0, 0.0, 30.0]], "atoms_Å": ["Cu -6.29 -1.26 1.00 held", "Cu -5.04 0.00 2.78 held", "Cu -3.77 1.27 4.64", "Cu -5.04 -2.51 6.45", "Cu -6.29 1.26 1.00 held", "Cu -7.55 -2.52 2.78 held", "Cu -6.31 -1.27 4.63", "Cu -5.04 -0.01 6.33", "Cu -3.78 -1.26 1.00 held", "Cu -2.52 0.00 2.78 held", "Cu -3.79 -3.78 4.66", "Cu -2.46 -2.49 6.40", "Cu -3.78 1.26 1.00 held", "Cu -5.04 -2.52 2.78 held", "Cu -3.76 -1.27 4.62", "Cu -2.58 0.01 6.53", "Cu -1.26 -1.26 1.00 held", "Cu 0.00 0.00 2.78 held", "Cu -8.80 -1.25 4.66", "Cu -7.51 -0.03 6.51", "Cu -3.78 -3.78 1.00 held", "Cu -2.52 -2.52 2.78 held", "Cu -1.25 -1.24 4.66", "Cu -0.06 0.03 6.46", "Cu -8.81 -1.26 1.00 held", "Cu -7.55 0.00 2.78 held", "Cu -6.31 1.27 4.63", "Cu -7.57 -2.54 6.45", "O -9.47 -4.94 8.47", "P -9.16 -3.57 9.04", "O -10.04 -2.41 8.53", "O -7.65 -3.13 8.66", "C -9.23 -3.59 10.83", "C -9.22 -2.38 11.55", "C -9.24 -2.40 12.94", "C -9.26 -3.62 13.63", "C -9.28 -4.82 12.92", "C -9.26 -4.81 11.52", "H -6.96 -3.88 8.73", "H -9.20 -1.42 11.02", "H -9.25 -1.45 13.49", "H -9.28 -3.63 14.72", "H -9.29 -5.77 13.45", "H -9.28 -5.74 10.95", "O -4.94 -2.31 8.43", "P -3.73 -1.60 9.01", "O -3.46 -0.16 8.54", "O -2.38 -2.40 8.61", "C -3.82 -1.72 10.80", "C -2.88 -1.06 11.60", "C -2.93 -1.21 12.99", "C -3.91 -2.01 13.57", "C -4.84 -2.68 12.77", "C -4.79 -2.54 11.39", "H -2.41 -3.42 8.73", "H -2.11 -0.43 11.14", "H -2.19 -0.69 13.61", "H -3.94 -2.12 14.66", "H -5.61 -3.31 13.23", "H -5.52 -3.06 10.75"]}, "run_times": ["rev-vdW-DF2 relaxation of a molecule in VASP, with the learned potential PET-MAD-S choosing the steps, 2 runs (17 atoms): 363 to 450 s each on 32 vCPUs (AMD EPYC, Intel Xeon).", "single points of a molecule in VASP, in rev-vdW-DF2, optB88-vdW, BEEF-vdW (17 atoms): 207 s on 32 vCPUs (Intel Xeon).", "single points of a molecule in VASP, in r²SCAN+rVV10 (17 atoms): 248 s on 32 vCPUs (AMD EPYC).", "rev-vdW-DF2 relaxation of a molecule in VASP, with the learned potential PET-MAD-S choosing the steps (2 atoms): 160 s on 8 vCPUs (AMD EPYC).", "single points of a molecule in VASP, in rev-vdW-DF2, optB88-vdW, BEEF-vdW (2 atoms): 206 s on 8 vCPUs (AMD EPYC).", "single points of a molecule in VASP, in r²SCAN+rVV10 (2 atoms): 183 s on 8 vCPUs (AMD EPYC).", "search over packings with the learned potential PET-MAD-S and D3, 18 runs (48 to 64 atoms): 255 to 622 s each on 32 vCPUs (AMD EPYC, Intel Xeon).", "rev-vdW-DF2 relaxation in VASP, with the learned potential PET-MAD-S choosing the steps, 12 runs (56 to 64 atoms): 1,052 to 2,195 s each on 32 vCPUs (AMD EPYC).", "rev-vdW-DF2 relaxation in VASP, with the learned potential PET-MAD-S choosing the steps, 8 runs (24 to 32 atoms): 783 to 1,088 s each on 16 vCPUs (AMD EPYC).", "single points in VASP, in rev-vdW-DF2, optB88-vdW, BEEF-vdW, 3 runs (56 to 64 atoms): 1,593 to 2,404 s each on 32 vCPUs (AMD EPYC).", "single points in VASP, in r²SCAN+rVV10, 6 runs (24 to 64 atoms): 797 to 3,070 s each on 32 vCPUs (AMD EPYC).", "single points in VASP, in rev-vdW-DF2, with spin, 3 runs (56 to 64 atoms): 378 to 989 s each on 32 vCPUs (AMD EPYC).", "single points in VASP, in rev-vdW-DF2, optB88-vdW, BEEF-vdW, 3 runs (24 to 32 atoms): 1,375 to 2,194 s each on 16 vCPUs (AMD EPYC)."]}